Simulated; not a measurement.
{"formula": "CsCe2S6", "space_group": "Amm2", "property": "Bader charges", "method": {"name": "r²SCAN+rVV10, with Bader's analysis of the density", "program": "our DFT code", "known_error": "In our tests on over 100 crystals, our DFT code's and VASP's mean charges of an element differed by 0.01 e in the median, and by about 0.3 e at most, in perchlorates, where our DFT code's match a calculation with all the electrons."}, "notes": ["Sites are numbered by element in the order of the structure's list, and are given only where an element's atoms differ by 0.05 e or more.", "A Bader charge is not an oxidation state: in a salt it's usually smaller, and in an alloy it also counts how the atoms share the space.", "Our own script averages the atoms' charges, and gives any maximum of the density on a bond between two like atoms of a non-metal or metalloid to those atoms.", "Electrons between the atoms, as in an electride, count as an atom's unless the density has a maximum there.", "The remaining notes are on the crystal's structure and ground state.", "r²SCAN leaves the 4f electron of trivalent Ce at the Fermi level, which can make an insulator a metal. A partly filled 4f shell has several states in r²SCAN, and a calculation can end in one that is up to 0.1 eV per atom above the lowest.", "r²SCAN+rVV10 can give a metal moments that are too large, or that the real one lacks, and can choose the wrong order."], "caution": "The crystal's structure or ground state is in some doubt; see the notes after the results.", "values": {"mean_charges_e": {"Cs": 0.83, "Ce": 1.92, "S": -0.78}, "charges_of_unlike_sites_e": {"S1": -1.12, "S2": -1.12, "S3": -0.6, "S4": -0.61}, "mean_basin_volumes_Å3": {"Cs": 37.0, "Ce": 18.4, "S": 28.2}}, "structure": {"cell": {"a": 5.442, "b": 4.098, "c": 22.528}, "sites": [["Cs", "2a", 0, 0, 0], ["Ce", "2a", 0, 0, 0.1974], ["Ce", "2b", 0.5, 0, 0.8183], ["S", "2a", 0, 0, 0.7826], ["S", "2b", 0.5, 0, 0.2337], ["S", "4c", 0.1919, 0, 0.6206], ["S", "4c", 0.3089, 0, 0.3955]], "relaxed_in": "r²SCAN+rVV10", "starting_structure": "a guess, made by putting other elements into another crystal's structure, and relaxing or resizing it with learned potentials"}, "ground_state": {"method": "r²SCAN+rVV10", "program": "our DFT code", "energy_above_hull_meV_per_atom": 0, "magnetic_order": "ferromagnetic", "kind_of_order_is_decided_in_this_method": false}, "notes_on_the_results": {"notes": ["The basins leave out 3% of the cell, where the density is under 0.001 electrons per bohr³.", "The remaining notes are on the crystal's structure and ground state.", "The magnetic order is undecided, since the lowest states are too close to rank with confidence."]}, "run_times": {"this_property": ["Our DFT code, r²SCAN+rVV10 single point with Bader charges (9 atoms, 480 k-points, spin-polarised): 2.5 min on 16 vCPUs (Intel Xeon)."]}}